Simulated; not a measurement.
{"material": "P6₃/mmc Os(10-10) on I4/mcm Ba₃TiS₅(001)", "family": "metals on semiconductors and insulators", "design": {"substrate": "Ba3TiS5", "film": "Os", "fit": 1}, "method": "One abrupt interface between two stoichiometric slabs in vacuum, at 0 K, with the film strained to the substrate. Indices are on the axes of each space group's standard setting. Each crystal was relaxed beforehand in r²SCAN+rVV10 in VASP. The learned potential PET-MAD ranked its faces and endings, and with D3 chose the arrangement, and but for magnetic metals and some other magnets set the film's thinning and inner displacements and each slab's far face, which DFT holds as they are. r²SCAN+rVV10 in our DFT code (PAW, 480 eV, dipole correction) relaxed up to 6 Å on each side of the interface, and the same atoms of each slab alone, for up to three pairs of endings. The values are those of the pair with the highest work of separation less the cost of its two cuts, which is the potential's less what the bare slabs gain in DFT. Band edges are those of the unstrained bulk crystals in HSE06, plus any spin–orbit shift from r²SCAN in VASP, lined up by the atoms' potentials in each slab's middle, and followed to the interface along any field there.", "check_against_measurements": {"summary": "The barriers were compared with published measurements on 249 pairs, whatever face was measured and with a pair's two barriers related by its measured gap, and were 0.45 eV off for electrons and 0.53 for holes (root mean square), with the largest misses on wide gaps. Their differences between two substrates under one metal beat predicting none, though for electrons only narrowly without the gaps of over 5 eV, but those between two metals on one substrate didn't: they were 0.44 eV off against 0.38, though 70% of those measured at 0.2 eV or more had the right sign. The works were compared with those of 62 pairs, mostly from liquid drops on ceramics or glass and then raised by 28% (the median by which the solid metals' calculated surface energies exceed their liquids' measured surface tensions), and were 0.76 J/m² too high on average, most of all on nitrides, SiC and diamond, and their differences were worse than predicting none (1.04 against 0.54 J/m²). The dipole is unchecked. Where two metals' barriers were calculated to differ by 0.65 eV or more, the measured difference was typically a third of that, so a ranking of metals is the calculation's, and may not hold in real contacts. The 25 electron barriers that were calculated at 0.6 eV or less, with 1.5 eV or more for holes, were 0.5 eV too low on average. About a fifth of the library was added after this comparison: most of its magnets, ordered alloys and semimetals, every crystal of over 24 atoms, and those with Pr, Nd or a noble gas. Eleven electron barriers with those metals, seven of them Cr's, were then 0.77 eV off, or 0.43 without Cr on BN, which was 2.2 eV too low. Three more were stopped unfinished.", "properties": {"electron barrier": {"bar": "missed, with an error in a change of substrate of 0.63 eV, against a bar of 0.40 and 1.31 for predicting no change", "least_change_taken_as_resolved": "0.65 eV"}, "hole barrier": {"bar": "missed, with an error in a change of substrate of 0.80 eV, against a bar of 0.40 and 1.71 for predicting no change", "least_change_taken_as_resolved": "0.8 eV"}}, "failed": {"a barrier's change between two metals on one substrate": "an error of 0.44 eV, against a bar of 0.40 and 0.38 for predicting no change", "work of separation": "an error in a change of 1.04 J/m², against a bar of 0.45 and 0.54 for predicting no change"}}, "known_limit": "Against measurements of liquid metals on crystals with a gap, this method's works of separation did worse than predicting no change. They are those of ideal, clean faces, and can be many times the measured ones, above all on diamond, SiC and nitrides. Our DFT code often warns that a k-mesh, which is shifted off Γ, lacks the crystal's symmetry. For 107 bulk crystals with that warning, the HSE06 gaps were within 0.1 eV of VASP's. Its effect on the slabs is untested.", "warnings": ["Nothing tests how far the two crystals would react in time, or whether this interface could be grown. Other faces, endings or oxygen contents can give very different values."], "caution": "Some of these results are doubtful; see the notes after them.", "substrate": {"formula": "Ba3TiS5", "space_group": "I4/mcm", "lattice_lengths_A": [8.427, 8.427, 13.868], "face": "(001)", "cells_in_the_ending": 1, "outer_planes_before_relaxing": "Ba₂S, S₄ at 2.1 Å (the cut goes through a plane of Ba₄S₂, and leaves it partly filled, with Ba₂S)", "on_the_relaxed_bare_face": "each element's outermost atom lies at a depth of 0.0 Å for S, 1.4 Å for Ba and 4.8 Å for Ti", "hse06_gap_eV": 2.2, "r2scan_rvv10_gap_without_spin_orbit_coupling_eV": 1.65, "spin_orbit_coupling_included": true, "bare_ionisation_energy_eV": 5.63, "bare_electron_affinity_eV": 3.43}, "film": {"formula": "Os", "space_group": "P6_3/mmc", "lattice_lengths_A": [2.728, 2.728, 4.315], "face": "(10-10)", "cells_in_the_ending": 1, "outer_planes_before_relaxing": "Os, Os at 0.8 Å, Os at 2.4 Å", "note": "The lattice lengths are the unstrained crystal's, and the bare levels the strained film's.", "bare_work_function_eV": 5.15}, "fit": "6 cells of Os(10-10) on 1 of Ba₃TiS₅(001), with [1-210] along [100], in 71.0 Å² and 114 atoms; the film is strained by +3.0% and −2.3% in the plane and −0.2% along its normal", "values": {"electron_barrier_eV": 1.08, "hole_barrier_eV": 1.12, "work_of_separation_J_per_m2": 1.54, "shortest_distance_across_A": 2.35, "interface_dipole_eV": 0.64}, "standard_errors": {}, "definitions": {"electron_barrier_eV": "The substrate's conduction edge less the Fermi level.", "hole_barrier_eV": "The Fermi level less the substrate's valence edge.", "work_of_separation_J_per_m2": "The energy to part the interface into two relaxed slabs, with the film still strained.", "shortest_distance_across_A": "The shortest distance between an atom of the substrate and one of the film.", "interface_dipole_eV": "How far joining raises the film's levels against the substrate's, from where a common vacuum level puts them."}, "search": ["the learned potential PET-MAD, with D3's dispersion, relaxed 32 placings, and has a work of separation of 1.46 J/m² for this one", "Ba₃TiS₅ ends, before relaxing and in one cell of its face, in Ba₂S, S₄ at 2.1 Å (the cut goes through a plane of Ba₄S₂, and leaves it partly filled, with Ba₂S)", "Os ends, before relaxing and in one cell of its face, in Os, Os at 0.8 Å, Os at 2.4 Å"], "other_endings": [], "bonding": "shortest distance across 2.35 Å (Os–S, the film's atom first); contacts within 1.17 times their covalent radii and 0.7 Å of both atoms' shortest: Os–S 4.2 per nm² at 2.35–2.43 Å, Os–Ba 11.3 per nm² at 3.45–4.12 Å", "structure": {"cell_A": [[8.427, 0.0, 0.0], [0.0, 8.427, 0.0], [0.0, 0.0, 48.0]], "symbols": "Ba Ba S S S S S Ba Ba Ti Ti S S S S Ba Ba Ba Ba S S S S S S Ba Ba Ti Ti S S S S Ba Ba Ba Ba S S S S S S Ba Ba Ti Ti S S S S Ba Ba S Os Os Os Os Os Os Os Os Os Os Os Os Os Os Os Os Os Os Os Os Os Os Os Os Os Os Os Os Os Os Os Os Os Os Os Os Os Os Os Os Os Os Os Os Os Os Os Os Os Os Os Os Os Os Os Os Os Os Os Os", "substrate_atoms": 54, "positions_from_the_learned_potential_A": [[3.47, 6.87, 7.52], [1.35, 3.05, 7.63], [3.98, 4.1, 7.24], [1.26, 5.57, 9.42], [2.66, 0.92, 9.38], [7.3, 2.8, 9.57], [5.56, 7.11, 9.63], [4.33, 4.19, 10.83], [8.39, 0.0, 11.12], [4.16, 8.4, 10.82], [0.04, 4.24, 10.81], [2.99, 7.15, 12.26], [1.36, 3.02, 12.18], [5.36, 1.31, 12.18], [7.19, 5.41, 12.25], [7.07, 2.85, 14.31], [1.36, 5.57, 14.31], [5.57, 7.07, 14.31], [2.85, 1.36, 14.31], [0.0, 0.0, 14.31], [4.21, 4.21, 14.31], [5.47, 1.26, 16.42], [7.17, 5.47, 16.42], [2.96, 7.17, 16.42], [1.26, 2.96, 16.42], [0.0, 0.0, 17.78], [4.21, 4.21, 17.78], [0.0, 4.21, 17.78], [4.21, 0.0, 17.78], [7.17, 2.96, 19.14], [5.47, 7.17, 19.14], [1.26, 5.47, 19.14], [2.96, 1.26, 19.14], [2.85, 7.07, 21.25], [5.57, 1.36, 21.25], [1.36, 2.85, 21.25], [7.07, 5.57, 21.25], [4.21, 4.21, 21.25], [0.0, 0.0, 21.25], [1.27, 5.45, 23.31], [2.96, 1.24, 23.3], [7.24, 2.96, 23.35], [5.4, 7.17, 23.36], [4.26, 4.2, 24.47], [8.38, 8.41, 24.44], [4.17, 0.02, 24.77], [0.05, 4.22, 24.76], [2.74, 7.32, 26.14], [1.46, 3.06, 26.12], [5.44, 1.38, 25.98], [7.21, 5.59, 25.99], [1.08, 5.5, 28.08], [3.2, 1.31, 28.1], [4.03, 4.5, 29.23], [6.83, 1.29, 40.76], [8.24, 7.62, 40.1], [8.24, 1.3, 38.54], [1.21, 7.62, 37.76], [6.83, 1.3, 36.15], [8.24, 7.62, 35.39], [8.23, 1.3, 33.79], [1.2, 7.62, 33.02], [6.85, 1.3, 31.44], [8.24, 7.62, 30.76], [6.83, 5.51, 40.76], [8.24, 3.4, 40.1], [8.24, 5.51, 38.54], [1.21, 3.4, 37.76], [6.83, 5.51, 36.15], [8.24, 3.4, 35.39], [8.23, 5.51, 33.79], [1.21, 3.4, 33.03], [6.85, 5.51, 31.43], [8.25, 3.4, 30.76], [4.02, 1.29, 40.76], [5.43, 7.62, 40.1], [5.43, 1.3, 38.54], [6.83, 7.62, 37.76], [4.02, 1.3, 36.15], [5.43, 7.62, 35.38], [5.43, 1.3, 33.79], [6.83, 7.62, 33.01], [4.03, 1.28, 31.45], [5.47, 7.64, 30.75], [4.02, 5.51, 40.76], [5.43, 3.4, 40.1], [5.43, 5.51, 38.54], [6.83, 3.4, 37.76], [4.02, 5.51, 36.15], [5.43, 3.41, 35.38], [5.43, 5.51, 33.77], [6.84, 3.4, 33.02], [4.03, 5.53, 31.41], [5.43, 3.36, 30.71], [1.21, 1.29, 40.76], [2.62, 7.62, 40.1], [2.62, 1.3, 38.54], [4.02, 7.62, 37.76], [1.21, 1.3, 36.15], [2.62, 7.62, 35.38], [2.62, 1.3, 33.79], [4.04, 7.61, 33.0], [1.21, 1.3, 31.44], [2.57, 7.64, 30.78], [1.21, 5.51, 40.76], [2.62, 3.4, 40.1], [2.62, 5.51, 38.54], [4.02, 3.4, 37.76], [1.21, 5.51, 36.15], [2.62, 3.41, 35.38], [2.63, 5.51, 33.78], [4.03, 3.41, 33.0], [1.19, 5.51, 31.47], [2.6, 3.39, 30.74]], "relaxed_positions_A": [[3.47, 6.87, 7.52], [1.35, 3.05, 7.63], [3.98, 4.1, 7.24], [1.26, 5.57, 9.42], [2.66, 0.92, 9.38], [7.3, 2.8, 9.57], [5.56, 7.11, 9.63], [4.33, 4.19, 10.83], [8.39, 0.0, 11.12], [4.16, 8.4, 10.82], [0.04, 4.24, 10.81], [2.99, 7.15, 12.26], [1.36, 3.02, 12.18], [5.36, 1.31, 12.18], [7.19, 5.41, 12.25], [7.07, 2.85, 14.31], [1.36, 5.57, 14.31], [5.57, 7.07, 14.31], [2.85, 1.36, 14.31], [0.0, 0.0, 14.31], [4.21, 4.21, 14.31], [5.47, 1.26, 16.42], [7.17, 5.47, 16.42], [2.96, 7.17, 16.42], [1.26, 2.96, 16.42], [0.0, 0.0, 17.78], [4.21, 4.21, 17.78], [0.0, 4.21, 17.78], [4.21, 0.0, 17.78], [7.17, 2.96, 19.14], [5.47, 7.17, 19.14], [1.26, 5.47, 19.14], [2.96, 1.26, 19.14], [2.85, 7.07, 21.25], [5.57, 1.36, 21.25], [1.36, 2.85, 21.25], [7.07, 5.57, 21.25], [4.21, 4.21, 21.25], [0.0, 0.0, 21.25], [1.27, 5.45, 23.31], [2.95, 1.24, 23.31], [7.23, 2.96, 23.33], [5.4, 7.16, 23.34], [4.26, 4.18, 24.46], [8.37, 8.4, 24.45], [4.16, 0.01, 24.75], [0.04, 4.22, 24.75], [2.72, 7.32, 26.12], [1.46, 3.06, 26.1], [5.45, 1.37, 25.95], [7.19, 5.59, 25.95], [1.03, 5.49, 28.07], [3.19, 1.31, 28.08], [4.04, 4.51, 29.25], [6.84, 1.3, 40.8], [8.24, 7.62, 40.15], [8.24, 1.3, 38.58], [1.22, 7.62, 37.8], [6.84, 1.3, 36.2], [8.24, 7.62, 35.42], [8.24, 1.3, 33.84], [1.21, 7.63, 33.08], [6.86, 1.32, 31.48], [8.26, 7.63, 30.79], [6.84, 5.51, 40.8], [8.24, 3.41, 40.15], [8.24, 5.52, 38.58], [1.22, 3.41, 37.8], [6.84, 5.52, 36.2], [8.24, 3.41, 35.43], [8.23, 5.51, 33.84], [1.22, 3.41, 33.08], [6.86, 5.53, 31.48], [8.26, 3.4, 30.79], [4.03, 1.3, 40.8], [5.43, 7.62, 40.15], [5.43, 1.3, 38.58], [6.84, 7.62, 37.8], [4.03, 1.3, 36.2], [5.43, 7.62, 35.42], [5.43, 1.3, 33.83], [6.83, 7.63, 33.07], [4.03, 1.29, 31.52], [5.49, 7.65, 30.78], [4.03, 5.51, 40.8], [5.43, 3.41, 40.15], [5.43, 5.52, 38.58], [6.84, 3.41, 37.8], [4.03, 5.52, 36.2], [5.43, 3.41, 35.42], [5.44, 5.51, 33.82], [6.83, 3.41, 33.06], [4.03, 5.54, 31.45], [5.44, 3.36, 30.74], [1.22, 1.3, 40.8], [2.63, 7.62, 40.15], [2.62, 1.3, 38.58], [4.03, 7.62, 37.8], [1.22, 1.3, 36.2], [2.63, 7.62, 35.42], [2.63, 1.31, 33.83], [4.04, 7.6, 33.06], [1.23, 1.31, 31.49], [2.55, 7.63, 30.81], [1.22, 5.51, 40.8], [2.63, 3.41, 40.15], [2.62, 5.52, 38.58], [4.03, 3.41, 37.8], [1.22, 5.52, 36.2], [2.63, 3.41, 35.42], [2.63, 5.51, 33.83], [4.04, 3.42, 33.05], [1.2, 5.52, 31.51], [2.6, 3.39, 30.76]], "largest_force_eV_per_A": 0.025}, "notes_on_the_results": {"warnings": ["Ba₃TiS₅'s bare levels, and so the dipole, are those of its partly filled plane, and may be far from a real surface's. So may the line-up, where the crystals hardly bond.", "Alone, the slab of Ba₃TiS₅ has rearranged, moving an atom of S by 1.9 Å. Its bare levels are that slab's, and the work is measured against it."]}, "run_times": ["structure search with the learned potential PET-MAD and D3 (114 atoms): 208 s on 16 vCPUs (AMD EPYC).", "r²SCAN+rVV10 potentials and edges of a bulk crystal in our DFT code (18 atoms): 9 s on 16 vCPUs (AMD EPYC).", "HSE06 band edges of a bulk crystal in our DFT code (18 atoms): 25 s on 16 vCPUs (Intel Xeon).", "r²SCAN+rVV10 relaxation of a slab in our DFT code, 3 runs (54 to 114 atoms): 58 to 372 s each on 16 vCPUs (Intel Xeon).", "r²SCAN+rVV10 single point of a slab in our DFT code, 3 runs (54 to 114 atoms): 81 to 288 s each on 16 vCPUs (Intel Xeon)."]}